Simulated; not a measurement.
{"property": "energy of slip along a plane", "host": "Rh", "host_structure": "fcc", "slip": "slip by 1/6[1 1 -2] on (1 1 1)", "series": ["The slip by 1/6[1 1 -2] on (1 1 1) in fcc crystals", "Slip in fcc Rh"], "definition": "It's the generalised stacking-fault energy: the excess over the perfect crystal, for each unit of area, as the crystal above a plane slips on that below. Its highest value is the unstable fault energy, and isn't a dislocation's Peierls barrier. On the straight path the atoms and the cell relax only along the normal. No atom relaxes along the vector, and the plane keeps its smallest cell, so a lower route may exist.", "method": "r²SCAN, with plane waves and PAW, in a leaning periodic cell of 10 atoms with no vacuum, and one slip plane in its 22 Å. The learned potential PET-MAD mapped 77 shifts, up to 0.5 Å to either side of the straight path. It found no route over 4% lower, and r²SCAN's top fell by under 2% when it was shaken and freed sideways. The plane waves faded out smoothly about a cutoff of 450 eV, with Gaussian smearing of 0.2 eV, and energies are taken to zero width. It was relaxed on 17×17×2 (generalised) k-points, and its energy is on 32×32×4 (generalised). The DFT code's search for lower electronic states ran on each final structure, and included magnetic ones. PBEsol, RPBE and LDA repeated the highest points and the end as single points on r²SCAN's structures, at 360, 360 and 360 eV. The structures were scaled by 0.995 for PBEsol, 1.014 for RPBE and 0.988 for LDA, which brings the pure host to that functional's own volume. There is no spin–orbit coupling, and no vibration or temperature. Neighbours are listed out to 3.28 Å, or to 1.22 times the nearest one's distance if that is more.", "known_errors": "The energy of slip hasn't been checked against measurements. Cells half as long again moved six curves' tops by 0.3% on average. A search on a wider grid, with about four times the points, found no lower unbroken path for any of 20 curves drawn at random.", "geometry_r2SCAN": {"vector_in_the_printed_cells_ang": [1.344, 0.776, 0.0], "its_length_ang": 1.552, "gap_between_the_atomic_planes_ang": 2.195}, "straight_path": {"highest_energy_mJ_per_m2": {"r2SCAN": 496, "PBEsol": 526, "RPBE": 436, "LDA": 551}, "agreement": "The methods agree on the sign. They span 115, or 23% of their mean size.", "its_share_of_the_vector": 0.56, "steepest_slope_r2SCAN_GPa": 9.18, "curve_r2SCAN": {"share_of_the_vector": [0.1, 0.2, 0.3, 0.4, 0.5, 0.56, 0.6, 0.7, 0.8, 0.9, 1.0], "energy_mJ_per_m2": [55.8, 183, 322, 429, 487, 496, 492, 449, 370, 288, 249], "restoring_stress_GPa": [6.5, 9.05, 8.12, 5.36, 1.97, -0.1, -1.44, -4.32, -5.8, -4.58, 0.0], "expansion_along_the_normal_ang": [0.01, 0.02, 0.04, 0.06, 0.06, 0.06, 0.06, 0.05, 0.03, 0.01, 0.0], "shortest_distance_across_the_plane_ang": ["Rh–Rh 2.66", "Rh–Rh 2.64", "Rh–Rh 2.64", "Rh–Rh 2.65", "Rh–Rh 2.65", "Rh–Rh 2.65", "Rh–Rh 2.65", "Rh–Rh 2.65", "Rh–Rh 2.66", "Rh–Rh 2.67", "Rh–Rh 2.70"]}, "at_the_highest_point_r2SCAN": {"on_the_coarser_mesh_mJ_per_m2": 508, "nearest_inequivalent_atoms": [{"element": "Rh", "height_ang": -3.32, "neighbours_ang": "3 Rh at 2.680, 9 Rh at 2.687", "bader_charge_e": 0.01}, {"element": "Rh", "height_ang": -1.14, "neighbours_ang": "2 Rh at 2.649, 3 Rh at 2.680, 6 Rh at 2.688, 1 Rh at 3.193", "bader_charge_e": -0.01}], "cell_ang": [[2.688, 0.0, 0.0], [1.344, 2.328, 0.0], [-0.591, 1.21, 22.007]], "atoms_ang": ["Rh 1.344 0.776 1.067", "Rh 2.688 1.552 3.262", "Rh 1.344 2.328 5.457", "Rh 1.344 0.776 7.648", "Rh 2.688 1.552 9.832", "Rh 2.096 2.762 12.114", "Rh 2.096 1.210 14.298", "Rh 0.753 1.986 16.489", "Rh 2.096 2.762 18.684", "Rh 2.096 1.210 20.879"]}}, "energy_at_the_straight_path's_end_mJ_per_m2": {"r2SCAN": 249, "PBEsol": 223, "RPBE": 194, "LDA": 234}, "perfect_crystal_r2SCAN": {"space_group": "Fm-3m (225)", "unstrained_cell_to_which_the_indices_refer": {"a_ang": 3.801, "b_ang": 3.801, "c_ang": 3.801, "alpha": 90.0, "beta": 90.0, "gamma": 90.0}, "bulk_modulus_at_fixed_shape_and_sites_GPa": 281, "atoms": [{"element": "Rh", "neighbours_ang": "12 Rh at 2.688", "bader_charge_e": 0.0}]}, "run_times": ["r²SCAN relaxation of the perfect crystal, in the DFT code (1 atoms): 13 s on 8 vCPUs (AMD EPYC).", "a search of paths of slip on the learned potential PET-MAD (6 atoms): 23 s on 16 vCPUs (Intel Xeon).", "r²SCAN single points of the perfect crystal, in the DFT code (10 atoms): 175 s on 8 vCPUs (AMD EPYC).", "r²SCAN relaxations and single points along a slip, in the DFT code, 3 runs (10 atoms): 179 to 1,861 s each on 16 vCPUs (AMD EPYC).", "PBEsol search for the perfect crystal's volume, in the DFT code (1 atoms): 7 s on 8 vCPUs (AMD EPYC).", "PBEsol single points on r²SCAN's structures, in the DFT code (10 atoms): 132 s on 16 vCPUs (AMD EPYC).", "RPBE search for the perfect crystal's volume, in the DFT code (1 atoms): 8 s on 8 vCPUs (AMD EPYC).", "RPBE single points on r²SCAN's structures, in the DFT code (10 atoms): 131 s on 16 vCPUs (AMD EPYC).", "LDA search for the perfect crystal's volume, in the DFT code (1 atoms): 5 s on 8 vCPUs (AMD EPYC).", "LDA single points on r²SCAN's structures, in the DFT code (10 atoms): 109 s on 16 vCPUs (AMD EPYC)."]}